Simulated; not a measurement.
{"material": "P6₃/mmc Ti(10-10) on P3₁21 Te(10-10)", "family": "metals on semiconductors and insulators", "design": {"substrate": "Te", "film": "Ti", "fit": 1}, "method": "One abrupt interface between two stoichiometric slabs in vacuum, at 0 K, with the film strained to the substrate. Indices are on the axes of each space group's standard setting. Each crystal was relaxed beforehand in r²SCAN+rVV10 in VASP. The learned potential PET-MAD ranked its faces and endings, and with D3 chose the arrangement, and but for magnetic metals and some other magnets set the film's thinning and inner displacements and each slab's far face, which DFT holds as they are. r²SCAN+rVV10 in our DFT code (PAW, 480 eV, dipole correction) relaxed up to 6 Å on each side of the interface, and the same atoms of each slab alone, for up to three pairs of endings. The values are those of the pair with the highest work of separation less the cost of its two cuts, which is the potential's less what the bare slabs gain in DFT. Band edges are those of the unstrained bulk crystals in HSE06, plus any spin–orbit shift from r²SCAN in VASP, lined up by the atoms' potentials in each slab's middle, and followed to the interface along any field there.", "check_against_measurements": {"summary": "The barriers were compared with published measurements on 249 pairs, whatever face was measured and with a pair's two barriers related by its measured gap, and were 0.45 eV off for electrons and 0.53 for holes (root mean square), with the largest misses on wide gaps. Their differences between two substrates under one metal beat predicting none, though for electrons only narrowly without the gaps of over 5 eV, but those between two metals on one substrate didn't: they were 0.44 eV off against 0.38, though 70% of those measured at 0.2 eV or more had the right sign. The works were compared with those of 62 pairs, mostly from liquid drops on ceramics or glass and then raised by 28% (the median by which the solid metals' calculated surface energies exceed their liquids' measured surface tensions), and were 0.76 J/m² too high on average, most of all on nitrides, SiC and diamond, and their differences were worse than predicting none (1.04 against 0.54 J/m²). The dipole is unchecked. Where two metals' barriers were calculated to differ by 0.65 eV or more, the measured difference was typically a third of that, so a ranking of metals is the calculation's, and may not hold in real contacts. The 25 electron barriers that were calculated at 0.6 eV or less, with 1.5 eV or more for holes, were 0.5 eV too low on average. About a fifth of the library was added after this comparison: most of its magnets, ordered alloys and semimetals, every crystal of over 24 atoms, and those with Pr, Nd or a noble gas. Eleven electron barriers with those metals, seven of them Cr's, were then 0.77 eV off, or 0.43 without Cr on BN, which was 2.2 eV too low. Three more were stopped unfinished.", "properties": {"electron barrier": {"bar": "missed, with an error in a change of substrate of 0.63 eV, against a bar of 0.40 and 1.31 for predicting no change", "least_change_taken_as_resolved": "0.65 eV"}, "hole barrier": {"bar": "missed, with an error in a change of substrate of 0.80 eV, against a bar of 0.40 and 1.71 for predicting no change", "least_change_taken_as_resolved": "0.8 eV"}}, "failed": {"a barrier's change between two metals on one substrate": "an error of 0.44 eV, against a bar of 0.40 and 0.38 for predicting no change", "work of separation": "an error in a change of 1.04 J/m², against a bar of 0.45 and 0.54 for predicting no change"}}, "known_limit": "Against measurements of liquid metals on crystals with a gap, this method's works of separation did worse than predicting no change. They are those of ideal, clean faces, and can be many times the measured ones, above all on diamond, SiC and nitrides.", "warnings": ["Nothing tests how far the two crystals would react in time, or whether this interface could be grown. Other faces, endings or oxygen contents can give very different values."], "caution": "Some of these results are doubtful; see the notes after them.", "substrate": {"formula": "Te", "space_group": "P3_121", "lattice_lengths_A": [4.467, 4.467, 5.95], "face": "(10-10)", "cells_in_the_ending": 1, "outer_planes_before_relaxing": "Te, Te at 1.0 Å, Te at 2.1 Å", "hse06_gap_eV": 0.41, "r2scan_rvv10_gap_without_spin_orbit_coupling_eV": 0.34, "spin_orbit_coupling_included": true, "bare_ionisation_energy_eV": 4.7, "bare_electron_affinity_eV": 4.29}, "film": {"formula": "Ti", "space_group": "P6_3/mmc", "lattice_lengths_A": [2.93, 2.93, 4.638], "face": "(10-10)", "cells_in_the_ending": 1, "outer_planes_before_relaxing": "Ti, Ti at 0.8 Å, Ti at 2.5 Å", "note": "The lattice lengths are the unstrained crystal's, and the bare levels the strained film's.", "bare_work_function_eV": 3.94}, "fit": "2 cells of Ti(10-10) on 1 of Te(10-10), with [0001] along [1-210], in 26.6 Å² and 38 atoms; the film is strained by +1.5% and −3.7% in the plane and +0.8% along its normal", "values": {"electron_barrier_eV": 0.32, "hole_barrier_eV": 0.09, "work_of_separation_J_per_m2": 3.17, "shortest_distance_across_A": 2.65, "interface_dipole_eV": -0.67}, "standard_errors": {}, "definitions": {"electron_barrier_eV": "The substrate's conduction edge less the Fermi level.", "hole_barrier_eV": "The Fermi level less the substrate's valence edge.", "work_of_separation_J_per_m2": "The energy to part the interface into two relaxed slabs, with the film still strained.", "shortest_distance_across_A": "The shortest distance between an atom of the substrate and one of the film.", "interface_dipole_eV": "How far joining raises the film's levels against the substrate's, from where a common vacuum level puts them."}, "search": ["the learned potential PET-MAD, with D3's dispersion, relaxed 32 placings, and has a work of separation of 3.26 J/m² for this one", "Te ends, before relaxing and in one cell of its face, in Te, Te at 1.0 Å, Te at 2.1 Å", "Ti ends, before relaxing and in one cell of its face, in Ti, Ti at 0.8 Å, Ti at 2.5 Å"], "other_endings": [], "bonding": "shortest distance across 2.65 Å (Ti–Te, the film's atom first); contacts within 1.17 times their covalent radii and 0.7 Å of both atoms' shortest: Ti–Te 37.6 per nm² at 2.65–3.10 Å", "structure": {"cell_A": [[4.467, 0.0, 0.0], [0.0, 5.95, 0.0], [0.0, 0.0, 48.0]], "symbols": "Te Te Te Te Te Te Te Te Te Te Te Te Te Te Te Te Te Te Ti Ti Ti Ti Ti Ti Ti Ti Ti Ti Ti Ti Ti Ti Ti Ti Ti Ti Ti Ti", "substrate_atoms": 18, "positions_from_the_learned_potential_A": [[2.75, 5.84, 6.94], [1.07, 1.9, 7.86], [2.82, 3.88, 8.97], [0.57, 5.94, 10.86], [3.28, 1.98, 11.88], [0.59, 3.97, 12.9], [2.83, 0.0, 14.72], [1.05, 1.98, 15.75], [2.83, 3.97, 16.77], [0.59, 0.0, 18.59], [3.28, 1.98, 19.61], [0.59, 3.97, 20.64], [2.83, 0.0, 22.46], [1.05, 1.98, 23.48], [3.3, 4.53, 24.76], [0.19, 0.85, 25.83], [1.01, 3.5, 28.05], [3.21, 0.24, 28.89], [3.24, 3.27, 41.06], [1.01, 1.78, 40.26], [3.24, 1.8, 38.63], [1.01, 0.3, 37.83], [3.25, 3.3, 36.12], [1.01, 1.81, 35.28], [3.24, 1.7, 33.8], [1.01, 0.26, 32.86], [3.23, 3.5, 30.36], [1.01, 1.78, 30.02], [3.24, 0.3, 41.06], [1.01, 4.75, 40.26], [3.24, 4.78, 38.63], [1.01, 3.28, 37.83], [3.25, 0.32, 36.12], [1.01, 4.78, 35.28], [3.24, 4.64, 33.3], [1.0, 3.05, 32.45], [3.24, 0.96, 31.47], [0.99, 5.02, 30.38]], "relaxed_positions_A": [[2.75, 5.84, 6.94], [1.07, 1.9, 7.86], [2.82, 3.88, 8.97], [0.57, 5.94, 10.86], [3.28, 1.98, 11.88], [0.59, 3.97, 12.9], [2.83, 0.0, 14.72], [1.05, 1.98, 15.75], [2.83, 3.97, 16.77], [0.59, 0.0, 18.59], [3.28, 1.98, 19.61], [0.59, 3.97, 20.64], [2.83, 0.0, 22.46], [1.05, 1.98, 23.48], [3.29, 4.5, 24.71], [0.3, 0.8, 25.79], [1.0, 3.55, 28.13], [3.22, 0.3, 29.01], [3.23, 3.24, 41.2], [1.0, 1.74, 40.41], [3.23, 1.77, 38.77], [1.0, 0.27, 37.97], [3.24, 3.27, 36.27], [1.0, 1.77, 35.43], [3.24, 1.73, 33.93], [1.0, 0.28, 32.97], [3.23, 3.46, 30.28], [1.0, 1.79, 30.1], [3.23, 0.26, 41.2], [1.0, 4.72, 40.41], [3.23, 4.74, 38.77], [1.0, 3.25, 37.97], [3.24, 0.29, 36.27], [1.0, 4.75, 35.43], [3.24, 4.63, 33.44], [1.0, 3.07, 32.54], [3.24, 1.07, 31.57], [1.0, 5.05, 30.49]], "largest_force_eV_per_A": 0.032}, "notes_on_the_results": {"warnings": ["The joined cell has rearranged, moving an atom of Te in Te by 3.0 Å, and another search could end elsewhere."]}, "run_times": ["structure search with the learned potential PET-MAD and D3 (38 atoms): 116 s on 16 vCPUs (AMD EPYC).", "r²SCAN+rVV10 potentials and edges of a bulk crystal in our DFT code (3 atoms): 4 s on 16 vCPUs (AMD EPYC).", "HSE06 band edges of a bulk crystal in our DFT code (3 atoms): 7 s on 16 vCPUs (AMD EPYC).", "r²SCAN+rVV10 relaxation of a slab in our DFT code, 3 runs (18 to 38 atoms): 46 to 317 s each on 16 vCPUs (Intel Xeon).", "r²SCAN+rVV10 single point of a slab in our DFT code, 3 runs (18 to 38 atoms): 30 to 132 s each on 16 vCPUs (Intel Xeon)."]}